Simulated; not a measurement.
{"formula": "LaMnOSe2", "space_group": "C2/m", "property": "plasma frequency and Fermi velocity", "method": {"name": "r²SCAN", "program": "The DFT code and BoltzTraP2 26.3.1", "known_error": "In our tests on 28 metals, its plasma frequencies missed the measured ones by 13% in the median and were mostly too high, most of all in the magnets Fe and FeSn, at 1.7 and 2.6 times the measured."}, "notes": ["BoltzTraP2 interpolated the bands from 2169 irreducible k-points. The sums over the Fermi surface are at 300 K, without spin–orbit coupling. The plasma frequency is Drude's, unscreened. All electrons are taken to have one mean free path λ, which isn't calculated. Correlations that make electrons heavier are left out.", "These are the figures of the magnetic order that is given, and can change much with that order.", "The remaining notes are on the crystal's structure and ground state.", "Without a U, r²SCAN can turn an insulating sulfide or selenide with moments into a metal, as r²SCAN did GaV₄S₈ in our tests, though most such metals had no gap in HSE06 either.", "r²SCAN can give a metal moments that are too large, or that the real one lacks, and can choose the wrong order."], "structure": {"cell": {"a": 11.499, "b": 3.968, "c": 8.569, "beta": 90.97}, "sites": [["La", "4i", 0.2288, 0, 0.6925], ["Mn", "2a", 0, 0, 0], ["Mn", "2d", 0, 0.5, 0.5], ["O", "4i", 0.3361, 0, 0.4429], ["Se", "4i", 0.0467, 0, 0.2975], ["Se", "4i", 0.3571, 0, 0.029]], "relaxed_in": "r²SCAN", "starting_structure": "a guess, made by putting other elements into another crystal's structure, and relaxing or resizing it with learned potentials"}, "values": {"plasma_frequency_eV": 2.0, "rms_fermi_velocity_1e5_m_per_s": 3.36, "resistivity_times_mean_free_path_1e-16_ohm_m2": 48.6, "lowest_plasma_frequency_eV": 1.8, "highest_plasma_frequency_eV": 2.14, "resistivity_times_mean_free_path_along_best_axis_1e-16_ohm_m2": 45.5, "resistivity_times_mean_free_path_along_worst_axis_1e-16_ohm_m2": 51.7, "spin_polarisation_of_current_percent": 96}, "ground_state": {"method": "r²SCAN", "program": "dft", "energy_above_hull_meV_per_atom": 2, "magnetic_order": "ferromagnetic"}, "notes_on_the_results": {"notes": ["The plasma frequency is 2.14 eV at 17° from the normal to the bc plane, 2.03 along b and 1.80 at 17° from c, with a root mean square of 2.00.", "The resistivity times λ is 45.5 × 10⁻¹⁶ Ω m² at 24° from [101], 49.0 along b and 51.7 at 8° from [10−1], with a harmonic mean of 48.6.", "The mean plasma frequency is 1.98 eV for the majority spin and 0.29 eV for the minority spin, which add in squares. In these sums the two spins have 0.25 and 0.01 states per eV and atom, with root-mean-square velocities of 3.41 and 2.26 × 10⁵ m/s. With one relaxation time, the current's spin polarisation is 96%, in favour of the majority spin."]}, "run_times": {"this_property": ["r²SCAN single point with band energies, 11 runs (10 atoms, 432 k-points, spin-polarised): from 28 s (bands at 112 k-points) to 42 s (bands at 543 k-points) on 16 vCPUs (AMD EPYC), summing to 7.2 min.", "BoltzTraP2, band interpolation and Boltzmann transport, 4 runs (10 atoms, 6 bands): from 3 s (112 irreducible k-points) to 24 s (2,169 irreducible k-points) on 4 vCPUs (AMD EPYC), summing to 39 s.", "Together these used 2.0 vCPU-hours."]}}